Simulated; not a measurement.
{"material": "Pm-3m ZrRh₃(110) on I-42d MgGeP₂(110)", "family": "metals on semiconductors and insulators", "design": {"substrate": "MgGeP2", "film": "ZrRh3", "fit": 1}, "method": "One abrupt interface between two stoichiometric slabs in vacuum, at 0 K, with the film strained to the substrate. Indices are on the axes of each space group's standard setting. Each crystal was relaxed beforehand in r²SCAN+rVV10 in VASP. The learned potential PET-MAD ranked its faces and endings, and with D3 chose the arrangement, and but for magnetic metals and some other magnets set the film's thinning and inner displacements and each slab's far face, which DFT holds as they are. r²SCAN+rVV10 in our DFT code (PAW, 480 eV, dipole correction) relaxed up to 6 Å on each side of the interface, and the same atoms of each slab alone, for up to three pairs of endings. The values are those of the pair with the highest work of separation less the cost of its two cuts, which is the potential's less what the bare slabs gain in DFT. Band edges are those of the unstrained bulk crystals in HSE06, plus any spin–orbit shift from r²SCAN in VASP, lined up by the atoms' potentials in each slab's middle, and followed to the interface along any field there.", "check_against_measurements": {"summary": "The barriers were compared with published measurements on 249 pairs, whatever face was measured and with a pair's two barriers related by its measured gap, and were 0.45 eV off for electrons and 0.53 for holes (root mean square), with the largest misses on wide gaps. Their differences between two substrates under one metal beat predicting none, though for electrons only narrowly without the gaps of over 5 eV, but those between two metals on one substrate didn't: they were 0.44 eV off against 0.38, though 70% of those measured at 0.2 eV or more had the right sign. The works were compared with those of 62 pairs, mostly from liquid drops on ceramics or glass and then raised by 28% (the median by which the solid metals' calculated surface energies exceed their liquids' measured surface tensions), and were 0.76 J/m² too high on average, most of all on nitrides, SiC and diamond, and their differences were worse than predicting none (1.04 against 0.54 J/m²). The dipole is unchecked. Where two metals' barriers were calculated to differ by 0.65 eV or more, the measured difference was typically a third of that, so a ranking of metals is the calculation's, and may not hold in real contacts. The 25 electron barriers that were calculated at 0.6 eV or less, with 1.5 eV or more for holes, were 0.5 eV too low on average. About a fifth of the library was added after this comparison: most of its magnets, ordered alloys and semimetals, every crystal of over 24 atoms, and those with Pr, Nd or a noble gas. Eleven electron barriers with those metals, seven of them Cr's, were then 0.77 eV off, or 0.43 without Cr on BN, which was 2.2 eV too low. Three more were stopped unfinished.", "properties": {"electron barrier": {"bar": "missed, with an error in a change of substrate of 0.63 eV, against a bar of 0.40 and 1.31 for predicting no change", "least_change_taken_as_resolved": "0.65 eV"}, "hole barrier": {"bar": "missed, with an error in a change of substrate of 0.80 eV, against a bar of 0.40 and 1.71 for predicting no change", "least_change_taken_as_resolved": "0.8 eV"}}, "failed": {"a barrier's change between two metals on one substrate": "an error of 0.44 eV, against a bar of 0.40 and 0.38 for predicting no change", "work of separation": "an error in a change of 1.04 J/m², against a bar of 0.45 and 0.54 for predicting no change"}}, "known_limit": "Against measurements of liquid metals on crystals with a gap, this method's works of separation did worse than predicting no change. They are those of ideal, clean faces, and can be many times the measured ones, above all on diamond, SiC and nitrides. Our DFT code often warns that a k-mesh, which is shifted off Γ, lacks the crystal's symmetry. For 107 bulk crystals with that warning, the HSE06 gaps were within 0.1 eV of VASP's. Its effect on the slabs is untested.", "warnings": ["Nothing tests how far the two crystals would react in time, or whether this interface could be grown. Other faces, endings or oxygen contents can give very different values."], "caution": "Some of these results are doubtful; see the notes after them.", "substrate": {"formula": "MgGeP2", "space_group": "I-42d", "lattice_lengths_A": [5.746, 5.746, 10.588], "face": "(110)", "cells_in_the_ending": 1, "outer_planes_before_relaxing": "MgGeP₂, MgGeP₂ at 2.2 Å", "on_the_relaxed_bare_face": "each element's outermost atom lies at a depth of 0.0 Å for P, 0.7 Å for Mg and 0.8 Å for Ge", "hse06_gap_eV": 2.09, "r2scan_rvv10_gap_without_spin_orbit_coupling_eV": 1.67, "spin_orbit_coupling_included": true, "bare_ionisation_energy_eV": 5.79, "bare_electron_affinity_eV": 3.7}, "film": {"formula": "ZrRh3", "space_group": "Pm-3m", "lattice_lengths_A": [3.922, 3.922, 3.922], "face": "(110)", "cells_in_the_ending": 1, "outer_planes_before_relaxing": "Rh₂, ZrRh at 1.4 Å, Rh₂ at 2.8 Å", "on_the_relaxed_bare_face": "each element's outermost atom lies at a depth of 0.0 Å for Rh and 1.2 Å for Zr", "note": "The lattice lengths are the unstrained crystal's, and the bare levels the strained film's.", "bare_work_function_eV": 4.52}, "fit": "2 cells of ZrRh₃(110) on 1 of MgGeP₂(110), with [1-1-1] along [1-11], in 43.0 Å² and 76 atoms; the film is strained by +3.6% and −4.5% in the plane and −0.1% along its normal", "values": {"electron_barrier_eV": 1.15, "hole_barrier_eV": 0.94, "work_of_separation_J_per_m2": 3.7, "shortest_distance_across_A": 2.23, "interface_dipole_eV": -0.33}, "standard_errors": {}, "definitions": {"electron_barrier_eV": "The substrate's conduction edge less the Fermi level.", "hole_barrier_eV": "The Fermi level less the substrate's valence edge.", "work_of_separation_J_per_m2": "The energy to part the interface into two relaxed slabs, with the film still strained.", "shortest_distance_across_A": "The shortest distance between an atom of the substrate and one of the film.", "interface_dipole_eV": "How far joining raises the film's levels against the substrate's, from where a common vacuum level puts them."}, "search": ["the learned potential PET-MAD, with D3's dispersion, relaxed 32 placings of 2 pairs of endings, and has a work of separation of 3.79 J/m² for this one", "MgGeP₂ ends, before relaxing and in one cell of its face, in MgGeP₂, MgGeP₂ at 2.2 Å", "ZrRh₃ ends, before relaxing and in one cell of its face, in Rh₂, ZrRh at 1.4 Å, Rh₂ at 2.8 Å"], "other_endings": ["in the same DFT with ZrRh₃ ending in ZrRh, Rh₂ at 1.4 Å, ZrRh at 2.8 Å, which ranks 1.25 J/m² behind: electron barrier 1.19 eV, hole barrier 0.90 eV, dipole −0.97 eV and work of separation 2.45 J/m², with a bare work function of 3.93 eV for ZrRh₃ and Rh–P nearest across (its joined cell's furthest atom, of Mg, moved 0.31 Å)"], "bonding": "shortest distance across 2.23 Å (Rh–P, the film's atom first); contacts within 1.17 times their covalent radii and 0.7 Å of both atoms' shortest: Rh–P 9.3 per nm² at 2.23–2.24 Å, Rh–Ge 11.6 per nm² at 2.51–2.62 Å, Rh–Mg 11.6 per nm² at 2.69–2.93 Å", "structure": {"cell_A": [[6.673, 0.0, 0.0], [-1.726, 6.446, 0.0], [0.0, 0.0, 44.8]], "symbols": "P Mg Ge P P Mg Ge P P Mg Ge P P Mg Ge P P Mg Ge P P Mg Ge P P Mg Ge P P Mg Ge P P Mg Ge P Zr Rh Rh Rh Zr Rh Rh Rh Zr Rh Rh Rh Zr Rh Rh Rh Zr Rh Rh Rh Zr Rh Rh Rh Zr Rh Rh Rh Zr Rh Rh Rh Zr Rh Rh Rh Zr Rh Rh Rh", "substrate_atoms": 36, "positions_from_the_learned_potential_A": [[4.84, 3.84, 7.12], [-1.49, 6.23, 7.79], [2.94, 3.09, 7.92], [2.57, 0.84, 7.49], [1.49, 4.1, 9.37], [5.8, 3.23, 9.43], [1.64, 6.43, 9.5], [5.57, 0.72, 9.69], [2.24, 0.7, 11.43], [2.47, 3.22, 11.57], [-1.7, 6.44, 11.59], [4.86, 4.12, 11.66], [5.7, 0.9, 13.48], [1.61, 6.45, 13.6], [-0.86, 3.22, 13.6], [1.35, 3.93, 13.72], [4.69, 3.93, 15.51], [-1.73, 6.45, 15.63], [2.47, 3.22, 15.63], [2.36, 0.9, 15.75], [1.5, 4.13, 17.54], [-0.86, 3.22, 17.66], [1.61, 6.45, 17.66], [5.55, 0.71, 17.78], [2.19, 0.74, 19.54], [2.38, 3.26, 19.79], [-1.7, 6.4, 19.66], [4.77, 4.09, 19.82], [5.77, 0.84, 21.57], [3.32, 0.03, 21.66], [5.79, 3.18, 21.69], [1.25, 4.01, 21.98], [4.63, 3.16, 23.8], [6.12, 0.53, 24.07], [1.59, 3.95, 24.32], [3.19, 1.35, 23.8], [-0.37, 5.5, 37.63], [5.93, 0.66, 37.68], [-0.55, 3.08, 36.44], [4.01, 4.7, 36.44], [5.93, 0.67, 35.01], [-0.37, 5.5, 35.04], [4.02, 4.69, 33.64], [-0.56, 3.08, 33.64], [-0.37, 5.5, 32.27], [5.93, 0.67, 32.27], [-0.55, 3.08, 30.88], [4.02, 4.69, 30.88], [5.93, 0.66, 29.49], [-0.37, 5.5, 29.48], [4.03, 4.7, 28.12], [-0.55, 3.09, 28.15], [-0.39, 5.52, 26.67], [5.94, 0.65, 26.72], [-0.5, 3.06, 25.41], [3.9, 4.61, 25.32], [3.83, 2.28, 37.63], [1.73, 3.89, 37.68], [1.92, 6.3, 36.44], [1.54, 1.48, 36.44], [1.73, 3.89, 35.01], [3.83, 2.28, 35.04], [1.55, 1.47, 33.64], [1.92, 6.31, 33.64], [3.83, 2.28, 32.27], [1.73, 3.89, 32.27], [1.92, 6.31, 30.88], [1.55, 1.47, 30.88], [1.74, 3.89, 29.53], [3.83, 2.28, 29.5], [1.54, 1.46, 28.13], [1.91, 6.3, 28.14], [3.86, 2.27, 26.77], [1.72, 3.9, 26.84], [1.95, 6.26, 25.37], [1.61, 1.61, 25.37]], "relaxed_positions_A": [[4.84, 3.84, 7.12], [-1.49, 6.23, 7.79], [2.94, 3.09, 7.92], [2.57, 0.84, 7.49], [1.49, 4.1, 9.37], [5.8, 3.23, 9.43], [1.64, 6.43, 9.5], [5.57, 0.72, 9.69], [2.24, 0.7, 11.43], [2.47, 3.22, 11.57], [-1.7, 6.44, 11.59], [4.86, 4.12, 11.66], [5.7, 0.9, 13.48], [1.61, 6.45, 13.6], [-0.86, 3.22, 13.6], [1.35, 3.93, 13.72], [4.69, 3.93, 15.51], [-1.73, 6.45, 15.63], [2.47, 3.22, 15.63], [2.36, 0.9, 15.75], [1.5, 4.13, 17.54], [-0.86, 3.22, 17.66], [1.61, 6.45, 17.66], [5.55, 0.71, 17.78], [2.19, 0.74, 19.54], [2.37, 3.26, 19.78], [-1.71, 6.39, 19.66], [4.76, 4.08, 19.81], [5.78, 0.82, 21.58], [3.33, 0.03, 21.65], [5.79, 3.17, 21.69], [1.24, 4.01, 21.96], [4.65, 3.11, 23.82], [6.19, 0.47, 24.07], [1.56, 3.98, 24.31], [3.23, 1.34, 23.84], [-0.36, 5.51, 37.67], [5.94, 0.67, 37.72], [-0.54, 3.09, 36.47], [4.02, 4.71, 36.47], [5.94, 0.67, 35.04], [-0.36, 5.51, 35.07], [4.03, 4.7, 33.67], [-0.55, 3.09, 33.67], [-0.36, 5.51, 32.3], [5.94, 0.67, 32.3], [-0.55, 3.09, 30.91], [4.03, 4.7, 30.91], [5.94, 0.67, 29.53], [-0.36, 5.51, 29.5], [4.04, 4.72, 28.13], [-0.55, 3.11, 28.19], [-0.39, 5.52, 26.71], [5.95, 0.67, 26.74], [-0.49, 3.06, 25.44], [3.91, 4.59, 25.31], [3.84, 2.29, 37.67], [1.74, 3.9, 37.72], [1.93, 6.31, 36.47], [1.55, 1.48, 36.47], [1.74, 3.9, 35.04], [3.84, 2.28, 35.07], [1.56, 1.48, 33.67], [1.93, 6.31, 33.67], [3.84, 2.28, 32.3], [1.74, 3.9, 32.3], [1.93, 6.31, 30.91], [1.55, 1.48, 30.91], [1.75, 3.89, 29.56], [3.84, 2.28, 29.54], [1.54, 1.47, 28.15], [1.91, 6.32, 28.17], [3.86, 2.27, 26.83], [1.73, 3.91, 26.85], [1.98, 6.26, 25.42], [1.63, 1.62, 25.38]], "largest_force_eV_per_A": 0.023}, "notes_on_the_results": {"warnings": ["The joined cell has rearranged, moving an atom of Ge in MgGeP₂ by 1.3 Å, and another search could end elsewhere.", "The crystals have begun to react or mix, and the values include that. These atoms have lost at least half of their shortest bonds to their own crystal, and are bonded to the other: 1 P of MgGeP₂ (from Ge to Rh), 1 Ge of MgGeP₂ (from P to Rh) and 1 P of MgGeP₂ (from Mg to Rh)."]}, "run_times": ["structure search with the learned potential PET-MAD and D3 (76 atoms): 247 s on 16 vCPUs (AMD EPYC).", "r²SCAN+rVV10 potentials and edges of a bulk crystal in our DFT code (8 atoms): 5 s on 16 vCPUs (AMD EPYC).", "HSE06 band edges of a bulk crystal in our DFT code (8 atoms): 10 s on 16 vCPUs (AMD EPYC).", "r²SCAN+rVV10 relaxation of a slab in our DFT code, 5 runs (36 to 76 atoms): 45 to 360 s each on 16 vCPUs (AMD EPYC, Intel Xeon).", "r²SCAN+rVV10 single point of a slab in our DFT code, 5 runs (36 to 76 atoms): 29 to 212 s each on 16 vCPUs (AMD EPYC)."]}